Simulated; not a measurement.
{"material": "P4₂/m PdS(100) on Cmc2₁ Ag₂GeS₃(110)", "family": "junctions of semiconductors and insulators", "design": {"substrate": "Ag2GeS3", "film": "PdS", "fit": 1}, "method": "One abrupt interface between two stoichiometric slabs in vacuum, at 0 K, with the film strained to the substrate. Indices are on the axes of each space group's standard setting. Each crystal was relaxed beforehand in r²SCAN+rVV10 in VASP. The learned potential PET-MAD ranked its faces and endings, and with D3 chose the arrangement, and but for magnetic metals and some other magnets set the film's thinning and inner displacements and each slab's far face, which DFT holds as they are. r²SCAN+rVV10 in our DFT code (PAW, 480 eV, dipole correction) relaxed up to 6 Å on each side of the interface, and the same atoms of each slab alone, for up to three pairs of endings. The values are those of the pair with the highest work of separation less the cost of its two cuts, which is the potential's less what the bare slabs gain in DFT. Band edges are those of the unstrained bulk crystals in HSE06, plus any spin–orbit shift from r²SCAN in VASP, lined up by the atoms' potentials in each slab's middle, and followed to the interface along any field there.", "check_against_measurements": {"summary": "The valence offsets were compared with published measurements on 103 pairs, whatever face was measured, and the conduction offsets on 40, many of them derived from measured gaps. They were 0.91 and 0.93 eV off (root mean square). Half of the valence offsets were within 0.38 eV, but 19 missed by over 1 eV, and the worst by 3.9 eV. Sorted afterwards, those with a face that is said to be made neutral by a partly filled plane, or with a warning of a field, did no better than predicting no change, and those with a gap of over 6 eV were about 1.2 eV off. The work and the dipole are unchecked. About a fifth of the library was added after this comparison: most of its magnets, ordered alloys and semimetals, every crystal of over 24 atoms, and those with Pr, Nd or a noble gas.", "properties": {"valence offset": {"bar": "missed, with a mean error in a change of 0.92 eV, against a bar of 0.35 and 1.76 for predicting no change", "least_change_taken_as_resolved": "0.95 eV"}, "conduction offset": {"bar": "missed, with a mean error in a change of 0.70 eV, against a bar of 0.35 and 1.42 for predicting no change", "least_change_taken_as_resolved": "0.95 eV"}}}, "warnings": ["Nothing tests how far the two crystals would react in time, or whether this interface could be grown. Other faces, endings or oxygen contents can give very different values."], "caution": "Some of these results are doubtful; see the notes after them.", "substrate": {"formula": "Ag2GeS3", "space_group": "Cmc2_1", "lattice_lengths_A": [11.71, 6.995, 6.43], "face": "(110)", "cells_in_the_ending": 1, "outer_planes_before_relaxing": "GeS₂, Ag at 0.3 Å, Ag₂S at 2.1 Å, S at 2.4 Å", "on_the_relaxed_bare_face": "each element's outermost atom lies at a depth of 0.0 Å for S, 0.7 Å for Ge and 0.9 Å for Ag", "hse06_gap_eV": 1.62, "r2scan_rvv10_gap_without_spin_orbit_coupling_eV": 0.92, "spin_orbit_coupling_included": true, "bare_ionisation_energy_eV": 6.31, "bare_electron_affinity_eV": 4.69}, "film": {"formula": "PdS", "space_group": "P4_2/m", "lattice_lengths_A": [6.448, 6.448, 6.615], "face": "(100)", "cells_in_the_ending": 2, "outer_planes_before_relaxing": "Pd₃, S₄ at 1.2 Å, Pd₂ at 1.6 Å, S₄ at 2.0 Å", "on_the_relaxed_bare_face": "each element's outermost atom lies at a depth of 0.0 Å for Pd and 0.1 Å for S", "note": "The lattice lengths are the unstrained crystal's, and the bare levels the strained film's.", "hse06_gap_eV": 0.88, "r2scan_rvv10_gap_without_spin_orbit_coupling_eV": 0.17, "spin_orbit_coupling_included": true, "bare_ionisation_energy_eV": 6.21, "bare_electron_affinity_eV": 5.33}, "fit": "2 cells of PdS(100) on 2 of Ag₂GeS₃(110), with [010] along [001], in 87.7 Å² and 224 atoms; the film is strained by +3.1% and −0.3% in the plane and −1.5% along its normal", "values": {"valence_offset_eV": 0.2, "conduction_offset_eV": -0.54, "work_of_separation_J_per_m2": 0.85, "shortest_distance_across_A": 2.11, "interface_dipole_eV": 0.1, "alignment": "straddling (type I), with the lower conduction edge in PdS and the higher valence edge in PdS"}, "standard_errors": {}, "definitions": {"valence_offset_eV": "The film's valence edge less the substrate's.", "conduction_offset_eV": "The film's conduction edge less the substrate's.", "work_of_separation_J_per_m2": "The energy to part the interface into two relaxed slabs, with the film still strained.", "shortest_distance_across_A": "The shortest distance between an atom of the substrate and one of the film.", "interface_dipole_eV": "How far joining raises the film's levels against the substrate's, from where a common vacuum level puts them."}, "search": ["the learned potential PET-MAD, with D3's dispersion, relaxed 32 placings, and has a work of separation of 0.80 J/m² for this one", "Ag₂GeS₃ ends, before relaxing and in one cell of its face, in GeS₂, Ag at 0.3 Å, Ag₂S at 2.1 Å, S at 2.4 Å", "PdS(100) is made neutral by a partly filled outer plane, and ends, before relaxing and in 2 cells of its face, in Pd₃, S₄ at 1.2 Å, Pd₂ at 1.6 Å, S₄ at 2.0 Å"], "other_endings": [], "bonding": "shortest distance across 2.11 Å (S–S, the film's atom first); contacts within 1.17 times their covalent radii and 0.7 Å of both atoms' shortest: S–S 1.1 per nm² at 2.11 Å, S–Ge 2.3 per nm² at 2.25–2.28 Å, Pd–S 3.4 per nm² at 2.30–2.33 Å, Pd–Ag 4.6 per nm² at 2.76–3.00 Å, Pd–Ge 1.1 per nm² at 2.97 Å", "structure": {"cell_A": [[6.43, 0.0, 0.0], [0.0, 13.64, 0.0], [0.0, 0.0, 61.44]], "symbols": "S S Ge Ag S Ag Ag S Ag Ge S S S S Ge Ag S Ag Ag S Ag Ge S S S S Ge Ag S Ag Ag S Ag Ge S S S S Ge Ag S Ag Ag S Ag Ge S S S S Ge Ag S Ag Ag S Ag Ge S S S S Ge Ag S Ag Ag S Ag Ge S S S S Ge Ag S Ag Ag S Ag Ge S S S S Ge Ag S Ag Ag S Ag Ge S S Pd Pd Pd S S S S Pd Pd S S S S Pd Pd Pd Pd Pd Pd S S S S Pd Pd S S S S Pd Pd Pd Pd Pd Pd S S S S Pd Pd S S S S Pd Pd Pd Pd Pd Pd S S S S Pd Pd S S S S Pd Pd Pd Pd Pd Pd S S S S Pd Pd S S S S Pd Pd Pd Pd Pd Pd S S S S Pd Pd S S S S Pd Pd Pd Pd Pd Pd S S S S Pd Pd S S S S Pd Pd Pd Pd Pd Pd S S S S Pd Pd S S S S Pd Pd Pd", "substrate_atoms": 96, "positions_from_the_learned_potential_A": [[1.05, 5.34, 6.87], [3.91, 3.0, 6.99], [2.97, 4.81, 7.59], [6.25, 3.34, 7.8], [4.0, 6.16, 8.93], [3.22, 1.79, 9.12], [0.1, 5.96, 9.18], [0.7, 1.65, 9.41], [3.21, 4.99, 11.02], [0.18, 2.71, 11.24], [0.72, 4.82, 11.34], [4.26, 2.64, 11.34], [1.06, 1.64, 13.06], [3.93, 6.29, 13.1], [3.4, 1.57, 13.17], [6.42, 6.16, 13.4], [3.93, 2.64, 14.99], [3.21, 5.1, 15.18], [6.42, 2.43, 15.25], [0.72, 4.89, 15.44], [3.21, 1.37, 17.03], [0.18, 5.96, 17.26], [0.72, 1.24, 17.33], [4.28, 5.89, 17.37], [1.06, 4.87, 19.07], [3.93, 2.7, 19.11], [3.4, 4.81, 19.18], [6.42, 2.57, 19.41], [3.93, 5.87, 21.0], [3.21, 1.51, 21.19], [6.42, 5.67, 21.25], [0.72, 1.31, 21.44], [3.21, 4.6, 23.03], [0.18, 2.37, 23.26], [0.72, 4.47, 23.33], [4.28, 2.3, 23.37], [1.05, 1.25, 25.08], [4.19, 6.02, 24.89], [3.39, 1.19, 25.17], [0.18, 5.53, 25.66], [3.94, 2.1, 27.09], [3.86, 4.63, 26.85], [6.34, 2.69, 26.91], [1.33, 4.53, 27.64], [3.04, 0.95, 29.11], [0.33, 5.74, 29.22], [0.32, 1.42, 29.54], [4.56, 5.44, 29.12], [1.05, 12.16, 6.87], [3.91, 9.82, 6.99], [2.97, 11.63, 7.59], [6.25, 10.16, 7.8], [4.0, 12.98, 8.93], [3.22, 8.61, 9.12], [0.1, 12.78, 9.18], [0.7, 8.47, 9.41], [3.21, 11.81, 11.02], [0.18, 9.53, 11.24], [0.72, 11.64, 11.34], [4.26, 9.46, 11.34], [1.06, 8.46, 13.06], [3.93, 13.11, 13.1], [3.4, 8.39, 13.17], [6.42, 12.98, 13.4], [3.93, 9.46, 14.99], [3.21, 11.92, 15.18], [6.42, 9.25, 15.25], [0.72, 11.71, 15.44], [3.21, 8.19, 17.03], [0.18, 12.78, 17.26], [0.72, 8.06, 17.33], [4.28, 12.71, 17.37], [1.06, 11.69, 19.07], [3.93, 9.52, 19.11], [3.4, 11.63, 19.18], [6.42, 9.39, 19.41], [3.93, 12.69, 21.0], [3.21, 8.33, 21.19], [6.42, 12.49, 21.25], [0.72, 8.13, 21.44], [3.21, 11.42, 23.03], [0.18, 9.19, 23.26], [0.72, 11.29, 23.33], [4.28, 9.12, 23.37], [1.08, 8.13, 25.1], [4.07, 12.79, 24.93], [3.42, 8.04, 25.19], [0.06, 12.4, 25.58], [4.06, 9.0, 27.05], [3.76, 11.45, 26.93], [0.06, 9.8, 26.98], [1.19, 11.91, 27.74], [3.33, 7.8, 29.16], [0.08, 12.76, 29.47], [0.84, 7.83, 28.62], [4.35, 12.31, 29.21], [0.39, 0.04, 54.46], [0.17, 10.11, 54.57], [0.18, 3.6, 54.57], [5.15, 1.64, 54.51], [5.15, 12.08, 54.51], [5.17, 7.97, 54.44], [5.17, 5.76, 54.44], [3.3, 0.04, 54.2], [3.12, 6.86, 54.08], [1.78, 1.91, 53.82], [1.78, 11.82, 53.83], [1.75, 8.66, 53.63], [1.75, 5.06, 53.64], [3.0, 10.26, 52.48], [6.23, 11.95, 52.36], [6.23, 1.77, 52.36], [3.01, 3.47, 52.48], [6.22, 5.34, 52.36], [6.22, 8.38, 52.36], [4.2, 11.8, 51.21], [4.19, 1.92, 51.21], [4.18, 5.01, 51.2], [4.18, 8.71, 51.2], [2.8, 0.04, 50.79], [2.77, 6.86, 50.74], [1.04, 12.13, 50.42], [1.04, 1.59, 50.42], [1.03, 5.3, 50.4], [1.03, 8.42, 50.4], [4.53, 10.27, 49.44], [4.53, 3.45, 49.44], [6.2, 0.04, 49.24], [6.2, 6.86, 49.24], [1.43, 10.27, 49.04], [1.43, 3.45, 49.04], [4.94, 1.59, 48.03], [4.95, 12.13, 48.04], [4.94, 8.41, 48.03], [4.95, 5.31, 48.04], [3.18, 0.04, 47.71], [3.18, 6.86, 47.71], [1.76, 1.89, 47.29], [1.76, 11.82, 47.3], [1.76, 8.71, 47.29], [1.76, 5.0, 47.3], [2.98, 10.27, 46.07], [6.2, 11.98, 46.06], [6.2, 1.74, 46.06], [2.98, 3.45, 46.07], [6.2, 5.16, 46.06], [6.2, 8.56, 46.06], [4.21, 11.82, 44.83], [4.2, 1.89, 44.83], [4.21, 5.0, 44.83], [4.2, 8.71, 44.83], [2.78, 0.04, 44.42], [2.78, 6.86, 44.42], [1.02, 12.13, 44.09], [1.02, 1.59, 44.09], [1.02, 5.31, 44.09], [1.02, 8.41, 44.09], [4.53, 10.27, 43.09], [4.53, 3.45, 43.09], [6.2, 0.04, 42.89], [6.2, 6.86, 42.89], [1.43, 10.27, 42.69], [1.43, 3.45, 42.69], [4.94, 1.59, 41.68], [4.95, 12.13, 41.69], [4.94, 8.41, 41.68], [4.95, 5.31, 41.69], [3.18, 0.04, 41.36], [3.18, 6.86, 41.36], [1.76, 1.89, 40.94], [1.76, 11.82, 40.94], [1.76, 8.71, 40.94], [1.76, 5.0, 40.94], [2.98, 10.27, 39.71], [6.2, 11.98, 39.71], [6.2, 1.74, 39.71], [2.98, 3.45, 39.71], [6.2, 5.16, 39.71], [6.2, 8.56, 39.71], [4.21, 11.82, 38.48], [4.2, 1.89, 38.48], [4.21, 5.0, 38.48], [4.2, 8.71, 38.48], [2.78, 0.04, 38.07], [2.78, 6.86, 38.07], [1.02, 12.13, 37.74], [1.02, 1.59, 37.74], [1.02, 5.31, 37.74], [1.02, 8.41, 37.74], [4.53, 10.27, 36.73], [4.53, 3.45, 36.73], [6.2, 0.04, 36.54], [6.2, 6.86, 36.54], [1.43, 10.27, 36.34], [1.43, 3.45, 36.34], [4.94, 1.58, 35.33], [4.94, 12.14, 35.36], [4.93, 8.4, 35.38], [4.96, 5.31, 35.32], [3.17, 0.04, 35.04], [3.19, 6.85, 35.04], [1.74, 1.88, 34.59], [1.73, 11.83, 34.6], [1.81, 8.71, 34.64], [1.74, 5.02, 34.58], [2.98, 10.31, 33.38], [6.16, 12.1, 33.36], [6.16, 1.68, 33.33], [2.96, 3.45, 33.38], [6.17, 5.24, 33.31], [6.26, 8.51, 33.47], [4.11, 12.0, 32.31], [4.2, 1.9, 32.11], [4.16, 5.06, 32.22], [4.29, 8.64, 32.13], [2.66, 0.14, 31.79], [2.71, 6.92, 31.77], [1.05, 12.09, 31.39], [1.12, 1.84, 31.45], [1.11, 5.26, 31.31], [1.21, 8.7, 31.63], [4.23, 10.49, 30.64], [4.44, 3.59, 30.49], [5.82, 8.27, 30.35]], "relaxed_positions_A": [[1.05, 5.34, 6.87], [3.91, 3.0, 6.99], [2.97, 4.81, 7.59], [6.25, 3.34, 7.8], [4.0, 6.16, 8.93], [3.22, 1.79, 9.12], [0.1, 5.96, 9.18], [0.7, 1.65, 9.41], [3.21, 4.99, 11.02], [0.18, 2.71, 11.24], [0.72, 4.82, 11.34], [4.26, 2.64, 11.34], [1.06, 1.64, 13.06], [3.93, 6.29, 13.1], [3.4, 1.57, 13.17], [6.42, 6.16, 13.4], [3.93, 2.64, 14.99], [3.21, 5.1, 15.18], [6.42, 2.43, 15.25], [0.72, 4.89, 15.44], [3.21, 1.37, 17.03], [0.18, 5.96, 17.26], [0.72, 1.24, 17.33], [4.28, 5.89, 17.37], [1.06, 4.87, 19.07], [3.93, 2.7, 19.11], [3.4, 4.81, 19.18], [6.42, 2.57, 19.41], [3.93, 5.87, 21.0], [3.21, 1.51, 21.19], [6.42, 5.67, 21.25], [0.72, 1.31, 21.44], [3.21, 4.6, 23.03], [0.18, 2.37, 23.26], [0.72, 4.47, 23.33], [4.28, 2.3, 23.37], [1.06, 1.25, 25.07], [4.2, 6.01, 24.88], [3.4, 1.2, 25.17], [0.2, 5.52, 25.67], [3.95, 2.12, 27.09], [3.83, 4.66, 26.86], [6.38, 2.65, 26.92], [1.32, 4.54, 27.68], [3.16, 0.95, 29.17], [0.32, 5.76, 29.25], [0.15, 1.42, 29.57], [4.56, 5.42, 29.13], [1.05, 12.16, 6.87], [3.91, 9.82, 6.99], [2.97, 11.63, 7.59], [6.25, 10.16, 7.8], [4.0, 12.98, 8.93], [3.22, 8.61, 9.12], [0.1, 12.78, 9.18], [0.7, 8.47, 9.41], [3.21, 11.81, 11.02], [0.18, 9.53, 11.24], [0.72, 11.64, 11.34], [4.26, 9.46, 11.34], [1.06, 8.46, 13.06], [3.93, 13.11, 13.1], [3.4, 8.39, 13.17], [6.42, 12.98, 13.4], [3.93, 9.46, 14.99], [3.21, 11.92, 15.18], [6.42, 9.25, 15.25], [0.72, 11.71, 15.44], [3.21, 8.19, 17.03], [0.18, 12.78, 17.26], [0.72, 8.06, 17.33], [4.28, 12.71, 17.37], [1.06, 11.69, 19.07], [3.93, 9.52, 19.11], [3.4, 11.63, 19.18], [6.42, 9.39, 19.41], [3.93, 12.69, 21.0], [3.21, 8.33, 21.19], [6.42, 12.49, 21.25], [0.72, 8.13, 21.44], [3.21, 11.42, 23.03], [0.18, 9.19, 23.26], [0.72, 11.29, 23.33], [4.28, 9.12, 23.37], [1.08, 8.14, 25.1], [4.1, 12.81, 24.9], [3.43, 8.03, 25.18], [0.09, 12.37, 25.6], [4.08, 8.97, 27.04], [3.77, 11.41, 26.84], [0.1, 9.8, 27.02], [1.19, 11.95, 27.78], [3.38, 7.87, 29.23], [-0.01, 12.74, 29.49], [0.87, 7.84, 28.65], [4.29, 12.23, 29.15], [0.4, 0.05, 54.49], [0.18, 10.12, 54.6], [0.19, 3.61, 54.61], [5.16, 1.65, 54.55], [5.16, 12.09, 54.54], [5.18, 7.98, 54.47], [5.18, 5.77, 54.48], [3.31, 0.05, 54.23], [3.13, 6.87, 54.12], [1.79, 1.91, 53.86], [1.79, 11.83, 53.86], [1.76, 8.67, 53.66], [1.76, 5.07, 53.67], [3.01, 10.26, 52.52], [6.24, 11.96, 52.4], [6.24, 1.78, 52.4], [3.02, 3.48, 52.51], [6.23, 5.35, 52.39], [6.23, 8.39, 52.39], [4.21, 11.81, 51.24], [4.21, 1.92, 51.24], [4.19, 5.02, 51.23], [4.19, 8.72, 51.23], [2.81, 0.05, 50.82], [2.78, 6.87, 50.77], [1.05, 12.14, 50.45], [1.05, 1.6, 50.45], [1.04, 5.31, 50.44], [1.04, 8.43, 50.43], [4.54, 10.28, 49.47], [4.54, 3.46, 49.47], [6.21, 0.05, 49.27], [6.21, 6.87, 49.27], [1.44, 10.28, 49.08], [1.44, 3.46, 49.08], [4.95, 1.6, 48.07], [4.96, 12.14, 48.07], [4.95, 8.42, 48.07], [4.96, 5.32, 48.07], [3.19, 0.05, 47.74], [3.19, 6.87, 47.74], [1.77, 1.9, 47.33], [1.77, 11.83, 47.33], [1.77, 8.72, 47.33], [1.77, 5.01, 47.33], [2.99, 10.28, 46.1], [6.21, 11.99, 46.1], [6.21, 1.74, 46.1], [2.99, 3.46, 46.1], [6.21, 5.17, 46.1], [6.21, 8.56, 46.1], [4.22, 11.83, 44.87], [4.22, 1.9, 44.87], [4.22, 5.01, 44.87], [4.22, 8.72, 44.87], [2.8, 0.05, 44.45], [2.8, 6.87, 44.45], [1.03, 12.14, 44.13], [1.03, 1.6, 44.13], [1.03, 5.32, 44.13], [1.03, 8.42, 44.13], [4.54, 10.28, 43.12], [4.54, 3.46, 43.12], [6.21, 0.05, 42.92], [6.21, 6.87, 42.92], [1.44, 10.28, 42.72], [1.44, 3.46, 42.72], [4.95, 1.6, 41.71], [4.96, 12.14, 41.72], [4.95, 8.42, 41.71], [4.96, 5.32, 41.72], [3.19, 0.05, 41.39], [3.19, 6.87, 41.39], [1.77, 1.9, 40.97], [1.77, 11.83, 40.98], [1.77, 8.72, 40.97], [1.77, 5.01, 40.98], [2.99, 10.28, 39.75], [6.21, 11.99, 39.74], [6.21, 1.74, 39.75], [2.99, 3.46, 39.75], [6.21, 5.17, 39.74], [6.21, 8.56, 39.75], [4.22, 11.83, 38.52], [4.22, 1.9, 38.51], [4.22, 5.01, 38.52], [4.22, 8.72, 38.51], [2.8, 0.05, 38.1], [2.8, 6.87, 38.1], [1.03, 12.14, 37.77], [1.03, 1.6, 37.77], [1.03, 5.32, 37.77], [1.03, 8.42, 37.77], [4.54, 10.28, 36.77], [4.54, 3.46, 36.77], [6.21, 0.05, 36.57], [6.21, 6.87, 36.57], [1.44, 10.28, 36.37], [1.44, 3.46, 36.37], [4.94, 1.59, 35.36], [4.94, 12.15, 35.38], [4.95, 8.41, 35.39], [4.98, 5.31, 35.34], [3.17, 0.05, 35.04], [3.21, 6.85, 35.04], [1.73, 1.88, 34.61], [1.73, 11.85, 34.61], [1.82, 8.71, 34.67], [1.75, 5.02, 34.6], [3.0, 10.31, 33.41], [6.13, 12.12, 33.38], [6.16, 1.66, 33.36], [2.95, 3.44, 33.4], [6.18, 5.23, 33.31], [6.27, 8.5, 33.48], [4.1, 12.0, 32.3], [4.18, 1.87, 32.14], [4.16, 5.04, 32.23], [4.29, 8.62, 32.15], [2.64, 0.13, 31.79], [2.73, 6.9, 31.8], [1.01, 12.09, 31.39], [1.08, 1.82, 31.43], [1.12, 5.25, 31.32], [1.24, 8.68, 31.66], [4.11, 10.43, 30.62], [4.45, 3.54, 30.51], [5.85, 8.36, 30.37]], "largest_force_eV_per_A": 0.035}, "notes_on_the_results": {"warnings": ["PdS's bare levels, and so the dipole, are those of its partly filled plane, and may be far from a real surface's. So may the line-up, where the crystals hardly bond.", "The joined cell has next to no gap in r²SCAN, so the offsets depend on how the states there are filled.", "The joined cell has rearranged, moving an atom of Pd in PdS by 1.5 Å, and another search could end elsewhere.", "Alone, the slab of PdS has rearranged, moving an atom of Pd by 1.5 Å. Its bare levels are that slab's, and the work is measured against it."]}, "run_times": ["structure search with the learned potential PET-MAD and D3 (224 atoms): 559 s on 16 vCPUs (AMD EPYC).", "r²SCAN+rVV10 potentials and edges of a bulk crystal in our DFT code, 2 runs (12 to 16 atoms): 7 to 8 s each on 16 vCPUs (AMD EPYC, Intel Xeon).", "HSE06 band edges of a bulk crystal in our DFT code, 2 runs (12 to 16 atoms): 10 to 14 s each on 16 vCPUs (AMD EPYC).", "r²SCAN+rVV10 relaxation of a slab in our DFT code, 3 runs (96 to 224 atoms): 296 to 1,986 s each on 16 vCPUs (Intel Xeon).", "r²SCAN+rVV10 single point of a slab in our DFT code, 3 runs (96 to 224 atoms): 71 to 1,029 s each on 16 vCPUs (Intel Xeon)."]}